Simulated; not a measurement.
{"property": "ideal shear strength", "host": "Rh", "host_structure": "fcc", "load": "shear on (0 0 1) along [1 0 0]", "series": ["Ideal strengths of fcc Rh", "The ideal strength of fcc crystals in shear on (0 0 1) along [1 0 0]"], "definition": "The crystal's (0 0 1) planes, whose normal is z, are sheared evenly towards [1 0 0], which is x, with its atoms and the other five stresses relaxed. The ideal strength is the first peak of the true stress against the engineering strain, along a path that keeps the cell's periodicity and the symmetry that the load leaves. It is an upper bound for a crystal with no defects, and real ones usually fail far below it.", "method": "r²SCAN, PBEsol and RPBE each relaxed the crystal and followed its own path, in VASP 6.6.1 (a patched build), in a cell of 1 atom with 19,683 k-points and Methfessel–Paxton smearing of 0.16 eV. All values are from plane waves to 600 eV and the PAW dataset Rh_sv_GW. Stresses were corrected for the basis's Pulay stress. An optimiser of ours relaxed whatever the load's symmetry leaves free, until what was left should change the stress by about 1% or 0.02 GPa, though a point, even the peak, can be some 6% high where the crystal is about to give way. The highest point was then nudged, within that symmetry, and relaxed again more tightly. A fall of under 2% or 0.12 GPa isn't counted as a peak. The peak is the highest calculated point, so its strain can be off by half a step, and its stress can be about 2% low. The runs had no spin, and at the highest stress a start from parallel moments found no lower state. r²SCAN's path was tested near its highest stress, and further back if it was unstable there. The test took the phonons by finite displacements (Phonopy), at the 32 wavevectors of a supercell of 32 atoms with 192 k-points, and long waves in every direction from the elastic constants under that stress. It misses instabilities at other wavevectors, and any that has healed by that strain. Wavevectors are in the conventional cell's reciprocal vectors. There is no spin–orbit coupling, zero-point motion or temperature.", "known_errors": "On the cases calculated so far, the main method missed its check against published measurements, most of them taken from abstracts or at second hand: a crystal's lowest limit in shear differed from the stress at an indenter's first pop-in by 38% (1.9 GPa) at the median of 22 crystals, and was the higher in 12, and the order was right in 83% of the pairs whose measurements differ by over 30%. In a sample of cases, a finer k-mesh with less smearing moved most peaks by under 1%, but several metals' by up to 7%. Where a curve pauses, the mesh can also decide whether that pause counts as the first peak, and so change the value severalfold. Single points in a second code, our DFT code, on the same structures gave most peak stresses within 2%, and all over 1 GPa within 6%. A metal's first slope is less certain than its peak. ", "peak_stress_GPa": {"r2SCAN": 18.4, "PBEsol": 20.8, "RPBE": 16.7}, "agreement": "The methods span 4.1 GPa, or 22% of their mean size.", "strain_at_the_peak_percent": {"r2SCAN": 14.0, "PBEsol": 14.0, "RPBE": 14.0}, "how_the_path_ends": {"r2SCAN, PBEsol and RPBE": "The stress passes through a smooth peak."}, "earlier_instability": "In r²SCAN no tested phonon or long wave is clearly unstable at a strain of 12.2%, where the stress is 98% of its highest.", "peak_stress_over_modulus_under_this_load_r2SCAN": 0.093, "unstrained_crystal": {"space_group": "Fm-3m (225)", "conventional_cell_to_which_the_indices_refer": {"r2SCAN": {"a_ang": 3.8}, "PBEsol": {"a_ang": 3.78}, "RPBE": {"a_ang": 3.853}}, "modulus_under_this_load_from_the_elastic_constants_r2SCAN_GPa": 198, "the_same_from_a_parabola_through_the_path's_first_three_points_r2SCAN_GPa": 200, "structure_r2SCAN": {"cell_ang": [[0.0, 1.9, 1.9], [1.9, 0.0, 1.9], [1.9, 1.9, 0.0]], "atoms_ang": ["Rh 0.000 0.000 0.000"]}}, "path_r2SCAN": {"columns": ["strain_percent", "stress_GPa", "energy_meV_per_atom", "volume_change_percent", "strain_along_z_percent", "the_Rh–Rh_bond_that_stretches_most_ang"], "rows": ["0.0 | 0.0 | 0.0 | 0.0 | 0.0 | 2.687", "1.4 | 2.77 | 1.6 | 0.0 | 0.0 | 2.707", "3.5 | 6.82 | 10.3 | 0.1 | 0.2 | 2.738", "7.0 | 12.9 | 40.0 | 0.5 | 0.8 | 2.796", "10.5 | 17.0 | 84.7 | 1.1 | 1.7 | 2.865", "12.2 | 18.1 | 110.2 | 1.4 | 2.4 | 2.903", "14.0 | 18.4 | 136.4 | 1.8 | 3.1 | 2.944", "15.8 | 18.2 | 162.2 | 2.1 | 3.9 | 2.988", "17.5 | 16.9 | 185.9 | 2.5 | 4.7 | 3.036"]}, "tests_of_stability_r2SCAN": {"columns": ["strain_percent", "lowest_phonon", "stiffness_of_the_softest_long_wave_GPa"], "rows": ["12.2 | 1.31 THz at q = (0.5, -0.5, 0.5) | 20.2"]}, "path_PBEsol_strain_percent_and_stress_GPa": "0.0 0.0; 1.4 3.0; 3.5 7.36; 7.0 14.0; 10.5 18.8; 12.2 20.1; 14.0 20.8; 15.8 20.8; 17.5 19.6", "path_RPBE_strain_percent_and_stress_GPa": "0.0 0.0; 1.4 2.45; 3.5 6.04; 7.0 11.4; 10.5 15.2; 12.2 16.3; 14.0 16.7; 15.8 16.7; 17.5 15.6", "at_the_highest_stress_r2SCAN": {"space_group": "C2/m (12)", "stresses_xx_yy_zz_yz_xz_xy_GPa_tension_positive": [0.0, -0.01, -0.01, 0.0, 18.4, 0.0], "bonds_in_the_cell_with_their_lengths_unstrained_and_here_ang": ["1 Rh–Rh: 2.69 to 2.94", "2 Rh–Rh: 2.69 to 2.70", "2 Rh–Rh: 2.69 to 2.67", "1 Rh–Rh: 2.69 to 2.57"], "structure": {"cell_ang": [[0.266, 1.845, 1.958], [2.198, 0.0, 1.958], [1.932, 1.845, 0.0]], "atoms_ang": ["Rh 0.000 0.000 0.000"]}}, "run_times": ["r²SCAN relaxation of the crystal, in VASP (1 atoms): 168 s on 16 vCPUs (AMD EPYC).", "r²SCAN relaxations along the path, in VASP, 3 runs (1 atoms): 564 to 1,325 s each on 16 vCPUs (AMD EPYC).", "r²SCAN single point at the peak, and a trial of moments, in VASP (1 atoms): 1,061 s on 16 vCPUs (Intel Xeon).", "r²SCAN phonons and stiffness of the unstrained crystal, in VASP (32 atoms): 3,901 s on 32 vCPUs (AMD EPYC).", "r²SCAN phonons and stiffness of the strained crystal, in VASP (32 atoms): 11,275 s on 32 vCPUs (AMD EPYC).", "PBEsol relaxation of the crystal, in VASP (1 atoms): 27 s on 16 vCPUs (AMD EPYC).", "PBEsol relaxations along the path, in VASP (1 atoms): 1,012 s on 16 vCPUs (AMD EPYC).", "RPBE relaxation of the crystal, in VASP (1 atoms): 35 s on 16 vCPUs (AMD EPYC).", "RPBE relaxations along the path, in VASP (1 atoms): 1,133 s on 16 vCPUs (AMD EPYC)."]}